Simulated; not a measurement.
{"series": "Adsorption of NH3 on the H-ended close-packed faces of group IV, beyond DFT", "what_changes": "the crystal", "about": "These values are gathered from the members' own records, and the series may have further members that aren't given here. A pair of members is compared in the methods that have both. The methods disagree on it if two put it in opposite orders, each by more than any stated margin, and it's otherwise too close to tell if one is within that margin. Signs are counted likewise. A percentage is null where the mean size is within the margin. Agreement between methods doesn't show that they're right.", "quantities": [{"quantity": "adsorption energy, in eV", "methods_and_checks": ["Plane-wave PAW DFT, with one adsorbate in a periodic slab's cell. A learned potential proposed the poses, r²SCAN+rVV10 relaxed the best, and the other functionals took its lowest structure, which they relaxed again on metals and left as it was elsewhere, so another form may be lower in them. Each value is for the lowest structure found in which the adsorbate stays whole, counted from the clean slab and the free adsorbate, and is negative for binding. A member that reacted in every start, or in effect in its lowest structure, is missing. Reactions weren't searched for and no barrier was calculated, so a member with no remark on a lower product may be only metastable too. Members can also differ in their cell, as each one's coverage shows, and unlike surfaces in their slab's thickness and in how fully they're ended. The methods beyond DFT are single points on r²SCAN+rVV10's structures. The RPA takes the whole slab and PBEsol's orbitals, and rSE adds renormalised single excitations. A CCSD(T)-corrected value is RPA+rSE's on the slab, or failing that r²SCAN+rVV10's, plus CCSD(T)'s difference from it on a capped cluster."], "members": [{"member": "diamond(111), with one H on each top C atom", "note": "1.1 per nm²; no bond to the surface; in r²SCAN+rVV10 its class is unchecked against measurements; in CCSD(T) its class is unchecked against measurements", "CCSD(T)-corrected": -0.1, "RPA+rSE": -0.11, "RPA": -0.07, "r²SCAN+rVV10": -0.14, "rev-vdW-DF2": -0.12, "RPBE-D3": -0.14, "HSE06-D3": -0.13, "ωB97M-V": -0.14}, {"member": "4H-SiC(000-1), with one H on each top C atom", "note": "1.0 per nm²; no bond to the surface; in r²SCAN+rVV10 its class is unchecked against measurements; in CCSD(T) its class is unchecked against measurements", "CCSD(T)-corrected": -0.11, "RPA+rSE": -0.13, "RPA": -0.08, "r²SCAN+rVV10": -0.14, "rev-vdW-DF2": -0.13, "RPBE-D3": -0.17, "HSE06-D3": -0.16, "ωB97M-V": -0.15}, {"member": "4H-SiC(0001), with one H on each top Si atom", "note": "1.0 per nm²; no bond to the surface; in r²SCAN+rVV10 its class is unchecked against measurements; in CCSD(T) its class is unchecked against measurements", "CCSD(T)-corrected": -0.09, "RPA+rSE": -0.09, "RPA": -0.06, "r²SCAN+rVV10": -0.1, "rev-vdW-DF2": -0.1, "RPBE-D3": -0.12, "HSE06-D3": -0.13, "ωB97M-V": -0.11}, {"member": "Si(111), with one H on each top Si atom", "note": "0.9 per nm²; no bond to the surface; in r²SCAN+rVV10 its class is unchecked against measurements; in CCSD(T) its class is unchecked against measurements", "CCSD(T)-corrected": -0.12, "RPA+rSE": -0.14, "RPA": -0.06, "r²SCAN+rVV10": -0.13, "rev-vdW-DF2": -0.12, "RPBE-D3": -0.1, "HSE06-D3": -0.13, "ωB97M-V": -0.17}], "agreement": {"margin": 0.05, "all methods": {"on_each_member's_sign": {"agree": 4, "disagree": 0}, "on_each_pair's_order": {"agree": 0, "disagree": 0, "too_close_to_tell": 6}}, "RPA+rSE against CCSD(T)-corrected": {"on_each_member's_sign": {"agree": 4, "disagree": 0}, "on_each_pair's_order": {"agree": 0, "disagree": 0, "too_close_to_tell": 6}, "mean_difference": -0.0125, "mean_absolute_difference_as_percent_of_the_mean_size": 11.9, "mean_absolute_difference_in_changes_between_members_as_percent_of_their_mean_size": null}, "RPA against CCSD(T)-corrected": {"on_each_member's_sign": {"agree": 4, "disagree": 0}, "on_each_pair's_order": {"agree": 0, "disagree": 0, "too_close_to_tell": 6}, "mean_difference": 0.0375, "mean_absolute_difference_as_percent_of_the_mean_size": 35.7, "mean_absolute_difference_in_changes_between_members_as_percent_of_their_mean_size": null}, "r²SCAN+rVV10 against CCSD(T)-corrected": {"on_each_member's_sign": {"agree": 4, "disagree": 0}, "on_each_pair's_order": {"agree": 0, "disagree": 0, "too_close_to_tell": 6}, "mean_difference": -0.0225, "mean_absolute_difference_as_percent_of_the_mean_size": 21.4, "mean_absolute_difference_in_changes_between_members_as_percent_of_their_mean_size": null}, "rev-vdW-DF2 against CCSD(T)-corrected": {"on_each_member's_sign": {"agree": 4, "disagree": 0}, "on_each_pair's_order": {"agree": 0, "disagree": 0, "too_close_to_tell": 6}, "mean_difference": -0.0125, "mean_absolute_difference_as_percent_of_the_mean_size": 11.9, "mean_absolute_difference_in_changes_between_members_as_percent_of_their_mean_size": null}, "RPBE-D3 against CCSD(T)-corrected": {"on_each_member's_sign": {"agree": 4, "disagree": 0}, "on_each_pair's_order": {"agree": 0, "disagree": 0, "too_close_to_tell": 6}, "mean_difference": -0.0275, "mean_absolute_difference_as_percent_of_the_mean_size": 35.7, "mean_absolute_difference_in_changes_between_members_as_percent_of_their_mean_size": null}, "HSE06-D3 against CCSD(T)-corrected": {"on_each_member's_sign": {"agree": 4, "disagree": 0}, "on_each_pair's_order": {"agree": 0, "disagree": 0, "too_close_to_tell": 6}, "mean_difference": -0.0325, "mean_absolute_difference_as_percent_of_the_mean_size": 31.0, "mean_absolute_difference_in_changes_between_members_as_percent_of_their_mean_size": null}, "ωB97M-V against CCSD(T)-corrected": {"on_each_member's_sign": {"agree": 4, "disagree": 0}, "on_each_pair's_order": {"agree": 0, "disagree": 0, "too_close_to_tell": 6}, "mean_difference": -0.0375, "mean_absolute_difference_as_percent_of_the_mean_size": 35.7, "mean_absolute_difference_in_changes_between_members_as_percent_of_their_mean_size": null}}}]}